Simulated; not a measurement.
{"formula": "La6Pt13Al4", "space_group": "Im-3m", "property": "orbital make-up of the electronic states", "method": {"name": "r²SCAN, with Löwdin's projections of the states", "program": "our DFT code", "known_error": "In our tests on 61 crystals, our DFT code and VASP agreed within 0.05 eV on a centre and 1 point on a share nine times in ten, but another choice of orbitals often changes a share by 10 to 60% of itself, and typically moves a centre by 0.1 eV, or by 0.3 for an early metal's d and 0.7 for a metal's p."}, "notes": ["Our DFT code projects the states on free atoms' orbitals, made orthogonal by Löwdin's method, and our own script averages over energy, so counts and shares are approximate.", "A shell's centre is the mean energy of the middle 80% of its filled states, over all its element's atoms, and its marks are the means around their 10% and 90% points. Its count includes its share of the bonds, so a formally empty shell has one too.", "Energies are from the Fermi level, and states are counted down to −12 eV, or −17 for La 5d and Al 3p. A shell may have gaps between its marks, so its centre is a mean and needn't be a level. Weight in a distant band can pull a mark far out, and the centre too.", "Densities of states are of both spins, and are converged to about 5%, except beside narrow peaks and in dips. Those at the Fermi level are averaged over about 0.1 eV, so beside a steep edge they take in its tail.", "The rest of the states lies in shells that aren't named, such as most elements' outer s, or in no orbital, as between the atoms. Most metals' empty p shells aren't projected on, so their neighbours' counts and shares take in part of that weight.", "The d shell of La is wide enough to take in part of the neighbours' states, so its weight in the filled states and at the Fermi level can be too high.", "The f shell of La is empty in the free atom, so its count is mixed in from other states, and its weight in the filled states and at the Fermi level depends much on the projection.", "These states are calculated without spin–orbit coupling, which would split Pt 5d."], "structure": {"cell": {"a": 9.737}, "sites": [["La", "12e", 0.3016, 0, 0], ["Pt", "2a", 0, 0, 0], ["Pt", "24h", 0, 0.3179, 0.3179], ["Al", "8c", 0.25, 0.25, 0.25]], "relaxed_in": "r²SCAN", "starting_structure": "a guess, made by putting other elements into another crystal's structure, and relaxing or resizing it with learned potentials"}, "values": {"filled_shells": {"La 5d": {"electrons_per_atom": 2.1, "centre_eV": -3.42, "lower_mark_eV": -6.2, "upper_mark_eV": -0.6}, "La 4f": {"electrons_per_atom": 0.2, "centre_eV": -3.06, "lower_mark_eV": -5.0, "upper_mark_eV": -0.7}, "Pt 5d": {"electrons_per_atom": 8.9, "centre_eV": -3.75, "lower_mark_eV": -5.5, "upper_mark_eV": -2.2}, "Al 3p": {"electrons_per_atom": 2.1, "centre_eV": -3.8, "lower_mark_eV": -6.5, "upper_mark_eV": -0.7}}, "states_at_the_fermi_level_per_eV_per_atom": 0.36, "mean_states_per_eV_per_atom_in_ranges_from_the_fermi_level": {"−1.5 to 0 eV": 0.3, "−0.3 to 0 eV": 0.25, "0 to 0.3 eV": 0.43, "0 to 1.5 eV": 0.71}, "shares_at_the_fermi_level_percent": {"La 5d": 45, "Pt 5d": 20, "Al 3p": 13, "La 4f": 4, "the rest": 18}, "states_at_the_fermi_level_per_eV_per_atom_of_its_element": {"La 5d": 0.62, "La 4f": 0.056, "Pt 5d": 0.13, "Al 3p": 0.27}}, "ground_state": {"method": "r²SCAN", "program": "our DFT code", "energy_above_hull_meV_per_atom": 1, "magnetic_order": "none"}, "notes_on_the_results": {"notes": ["Within 1.5 eV of the Fermi level the density of states, per eV and atom and averaged over about 0.1 eV, is highest (1.22) at +0.40 eV. It stays above half of that from +0.23 to +0.83 eV. Within 1.5 eV of the Fermi level it is lowest (0.18) at −1.30 eV.", "The remaining notes are on the crystal's structure and ground state.", "Spin–orbit coupling takes the ground state's density of states at the Fermi level from 0.36 to 0.27 per eV per atom."]}, "run_times": {"this_property": ["Our DFT code, r²SCAN single point with density of states (23 atoms, 5×5×5 k-mesh, 10×10×10 k-mesh for the density of states): 57 s on 16 vCPUs (Intel Xeon)."]}}